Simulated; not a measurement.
{"material": "amorphous Si₄₇Al₃₀La₂₃ oxide", "family": "silicate, aluminate and oxynitride glasses", "design": {"Al": 30, "Mg": 0, "Sr": 0, "La": 23, "Y": 0, "Sc": 0, "Ta": 0, "Ti": 0, "nitrogen": 0}, "nominal_atomic_percent": {"Si": 17.18, "Al": 10.97, "La": 8.41, "O": 63.44}, "method": "One small cell of this glass, which a learned potential quenched from the melt. r²SCAN in the DFT code relaxed the atoms without spin, in a cell whose volume the potential had set, and HSE06 was run on the result. A gap lies between a cell's highest filled and lowest empty levels at Γ, so tail and defect states count. The formation energy is from the elements' crystals and O₂ and N₂ molecules, with no correction. The quench is many orders of magnitude faster than any real melt's, and the glass has no hydrogen or pores, so a deposited film may be denser or lighter. This composition may crystallise or unmix when it is really melted.", "check_against_measurements": "None of these values has been checked against measurements.", "atoms_in_the_cell": {"Al": 9, "La": 7, "O": 52, "Si": 14}, "shows_crystalline_order": false, "formation_energy_ev_per_atom": -3.184, "r2scan_gap_ev": 4.521, "hse06_gap_ev": 5.768, "relaxation": {"converged": true, "steps": 6, "energy_change_ev": -0.108, "largest_force_left_ev_per_angstrom": 0.034}, "structure_from_the_learned_potential": {"cubic_cell_side_angstrom": 10.55, "positions_angstrom": {"Al": [[0.404, 0.189, 7.088], [9.902, 10.1, 9.919], [4.808, 4.351, 8.137], [0.626, 2.395, 4.918], [0.898, 1.916, 1.502], [8.841, 1.749, 0.875], [5.571, 1.425, 7.087], [2.606, 2.298, 7.398], [8.066, 0.95, 8.27]], "La": [[0.093, 10.033, 3.406], [2.912, 10.146, 9.137], [2.809, 5.121, 5.842], [7.677, 6.025, 9.277], [5.673, 6.175, 2.116], [9.324, 6.199, 4.299], [0.775, 7.038, 9.327]], "O": [[3.961, 1.206, 7.735], [9.54, 10.401, 8.05], [4.993, 2.415, 0.591], [6.388, 1.807, 8.844], [10.543, 0.541, 0.883], [5.874, 4.223, 9.506], [7.057, 6.989, 3.991], [1.598, 9.376, 6.89], [5.023, 8.706, 8.439], [5.206, 1.102, 5.364], [0.148, 8.109, 5.022], [9.179, 8.495, 10.421], [1.706, 5.053, 3.784], [2.994, 7.592, 9.429], [5.541, 3.426, 6.724], [0.115, 0.783, 5.478], [2.481, 2.103, 0.864], [9.03, 4.902, 7.655], [6.737, 10.488, 7.407], [1.39, 1.259, 8.084], [8.527, 0.76, 9.997], [8.338, 2.314, 7.129], [1.336, 6.72, 6.972], [8.467, 0.865, 2.434], [6.196, 3.04, 4.015], [3.15, 3.862, 8.019], [2.303, 9.324, 3.063], [4.723, 6.093, 7.912], [3.916, 2.161, 3.099], [10.219, 3.078, 0.926], [5.862, 0.658, 2.774], [3.61, 4.391, 1.828], [1.245, 5.318, 1.165], [4.893, 8.31, 3.536], [7.212, 9.239, 1.547], [9.45, 5.062, 2.459], [7.314, 9.59, 4.119], [0.918, 9.307, 9.602], [7.57, 2.949, 0.512], [2.112, 2.817, 5.788], [5.833, 8.464, 5.975], [4.992, 5.192, 4.821], [0.782, 1.928, 3.227], [5.338, 6.818, 10.397], [7.624, 4.502, 5.558], [3.157, 6.816, 2.505], [9.455, 8.132, 2.523], [2.785, 7.678, 5.069], [9.76, 5.473, 10.307], [7.484, 7.882, 7.981], [10.023, 3.666, 5.449], [7.648, 6.722, 1.097]], "Si": [[6.299, 8.337, 4.455], [5.271, 1.682, 3.884], [8.426, 8.131, 1.272], [6.364, 8.876, 7.453], [7.237, 10.403, 2.69], [6.069, 4.086, 5.264], [1.426, 8.031, 6.004], [3.239, 8.145, 3.541], [2.351, 5.361, 2.362], [10.208, 4.73, 1.104], [8.802, 3.756, 6.561], [3.762, 2.731, 1.585], [4.52, 7.232, 9.088], [6.259, 2.761, 10.167]]}}, "structure_relaxed_by_dft": {"cubic_cell_side_angstrom": 10.55, "positions_angstrom": {"Al": [[0.403, 0.166, 7.106], [9.9, 10.114, 9.935], [4.803, 4.324, 8.137], [0.613, 2.391, 4.936], [0.886, 1.941, 1.519], [8.84, 1.75, 0.886], [5.566, 1.409, 7.069], [2.604, 2.278, 7.404], [8.069, 0.941, 8.287]], "La": [[0.08, 10.045, 3.419], [2.937, 10.147, 9.139], [2.851, 5.099, 5.834], [7.68, 6.014, 9.261], [5.659, 6.22, 2.08], [9.335, 6.225, 4.277], [0.738, 7.092, 9.284]], "O": [[3.966, 1.196, 7.738], [9.543, 10.388, 8.078], [4.981, 2.472, 0.593], [6.373, 1.784, 8.866], [10.529, 0.566, 0.907], [5.914, 4.219, 9.473], [7.051, 7.014, 3.935], [1.561, 9.321, 6.925], [5.033, 8.695, 8.403], [5.187, 1.044, 5.347], [0.164, 8.12, 4.992], [9.193, 8.493, 10.434], [1.701, 5.057, 3.796], [2.979, 7.601, 9.37], [5.517, 3.396, 6.708], [0.125, 0.772, 5.501], [2.472, 2.147, 0.894], [9.027, 4.897, 7.69], [6.748, 10.486, 7.386], [1.408, 1.218, 8.11], [8.509, 0.747, 10.023], [8.341, 2.313, 7.156], [1.307, 6.671, 6.922], [8.456, 0.859, 2.436], [6.253, 2.977, 4.064], [3.147, 3.842, 8.03], [2.32, 9.345, 3.05], [4.713, 6.067, 7.885], [3.939, 2.205, 3.121], [10.216, 3.099, 0.909], [5.839, 0.665, 2.728], [3.622, 4.426, 1.85], [1.261, 5.317, 1.185], [4.882, 8.318, 3.535], [7.209, 9.236, 1.532], [9.463, 5.048, 2.462], [7.286, 9.614, 4.104], [0.937, 9.328, 9.653], [7.555, 2.943, 0.529], [2.101, 2.821, 5.807], [5.871, 8.426, 5.969], [5.012, 5.157, 4.775], [0.763, 1.932, 3.24], [5.326, 6.821, 10.353], [7.614, 4.525, 5.605], [3.146, 6.834, 2.509], [9.437, 8.123, 2.531], [2.789, 7.677, 5.071], [9.78, 5.525, 10.316], [7.518, 7.9, 7.977], [10.017, 3.659, 5.482], [7.639, 6.716, 1.082]], "Si": [[6.299, 8.348, 4.437], [5.283, 1.665, 3.886], [8.422, 8.124, 1.272], [6.392, 8.875, 7.441], [7.222, 10.404, 2.666], [6.087, 4.071, 5.263], [1.418, 8.003, 5.996], [3.225, 8.162, 3.55], [2.356, 5.375, 2.388], [10.221, 4.753, 1.099], [8.803, 3.757, 6.583], [3.763, 2.768, 1.61], [4.507, 7.223, 9.036], [6.259, 2.768, 10.161]]}}, "run_times": ["a learned potential's quench at 7 K/ps in LAMMPS, 4 melts to a run, 4 runs (402 atoms): 2,874 to 3,466 s each on 4 vCPUs (AMD EPYC).", "a learned potential's quench of 6 small cells in LAMMPS (82 atoms): 169 s on 4 vCPUs (AMD EPYC).", "r²SCAN relaxation, 6 runs (82 atoms): 34 to 55 s each on 16 vCPUs (Intel Xeon).", "r²SCAN single point, 6 runs (82 atoms): 8 to 14 s each on 16 vCPUs (Intel Xeon).", "HSE06 single point, 6 runs (82 atoms): 18 to 44 s each on 16 vCPUs (Intel Xeon)."]}